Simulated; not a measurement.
{"formula": "BaCaMgSb2", "space_group": "Cmc2_1", "property": "lattice thermal conductivity", "of": {"temperature_K": 600}, "method": {"name": "the phonons' Boltzmann equation with three-phonon, four-phonon and isotope scattering, and wave-like tunnelling between branches, on forces from r²SCAN+rVV10", "program": "The DFT code, phono3py 4.13 and FourPhonon 1.3, with our own scripts for the force constants", "known_error": "In our test of r²SCAN near 300 K on 44 crystals that are bonded in three dimensions, it lay typically 13% above single crystals' measured values and 50% above polycrystals', and one in ten was off by a factor of 2."}, "notes": ["The crystal is taken as perfectly ordered, and any mixing of its elements on one kind of site, as in a solid solution, would usually lower the conductivity, and greatly if their masses differ widely.", "The conductivity is a mean over directions, for the perfect lattice as it is at 0 K, whether or not that survives to this temperature.", "The force constants were fitted to the forces in 142 randomly displaced supercells, with Born charges found by perturbation theory with r²SCAN.", "The strongest bonds set the cubic forces' share, which says little of a loosely held atom.", "The carriers' medians are weighted by the heat that each mode carries, and that of the free path needn't be the product of the other two. These medians follow whichever modes still carry the heat, so more scattering can raise them.", "Branches are counted from the lowest at each wavevector.", "The phonons' mesh has 810 wavevectors, and a listed mode's share of the heat is that of all its equivalent wavevectors together. The modes nearest Γ also stand for the longer waves that the mesh misses, so their shares, and those of the lowest frequencies, depend on the mesh. The four-phonon rates are sampled at random, so the lifetime and share of a mode that is scattered mostly that way can be far off.", "Tunnelling between branches is in the conductivity, and is left out of the shares of the heat and of the medians.", "An element's sites are numbered in the order in which the structure lists them.", "Wavevectors q are in the reciprocal axes of the conventional cell. After ≡ comes the shortest equivalent one.", "The values leave out spin–orbit coupling.", "The remaining notes are on the crystal's structure and ground state.", "Without spin–orbit coupling, a narrow gap in r²SCAN+rVV10 of a compound of Sb, Te, Hg or Tl can be too wide as well as too narrow."], "values": {"conductivity_W_per_m_K": 1.1, "conductivity_by_axis_W_per_m_K": {"a": 1.3, "b": 1.0, "c": 0.82}, "isotopically_pure_conductivity_W_per_m_K": 1.1, "conductivity_in_100_nm_grains_W_per_m_K": 0.87, "conductivity_by_axis_within_one_100_nm_grain_W_per_m_K": {"a": 1.1, "b": 0.83, "c": 0.7}, "frequency_below_which_heat_is_carried_in_100_nm_grains_cm-1": {"50%": 48, "90%": 101}, "percent_of_heat_by_the_lowest_three_branches_in_100_nm_grains": 60, "lattice_thermal_diffusivity_mm2_per_s": 0.86, "isochoric_heat_capacity_MJ_per_m3_K": 1.24, "heat_carriers": {"median_free_path_nm": 14, "median_speed_km_per_s": 2.0, "median_lifetime_ps": 5.9, "percent_of_heat_capacity_that_carries_half_the_heat": 1.1}, "frequency_below_which_heat_is_carried_cm-1": {"50%": 39, "90%": 95}, "percent_of_heat_by_frequency_cm-1": {"0 to 20": 20, "20 to 40": 31, "40 to 60": 21, "60 to 80": 12, "80 to 100": 7, "100 to 120": 3, "over 120": 5}, "percent_of_heat_by_branch": {"1": 21, "2": 19, "3": 27, "4": 8, "5": 4, "6": 3, "7 to 30": 19}, "modes_that_carry_the_most_heat": [{"branch": 3, "at": "q = (1/15, 0, 0)", "equivalent_wavevectors": 2, "frequency_cm-1": 20, "speed_km_per_s": 4.1, "lifetime_ps": 44, "percent_of_heat": 3.9}, {"branch": 1, "at": "q = (1/15, 1/3, 1/9)", "equivalent_wavevectors": 8, "frequency_cm-1": 20, "speed_km_per_s": 2.2, "lifetime_ps": 27, "percent_of_heat": 2.5}, {"branch": 3, "at": "q = (1/15, 1/3, 1/9)", "equivalent_wavevectors": 8, "frequency_cm-1": 37, "speed_km_per_s": 4.0, "lifetime_ps": 7.4, "percent_of_heat": 2.2}, {"branch": 3, "at": "q = (0, 1/3, 1/9)", "equivalent_wavevectors": 4, "frequency_cm-1": 28, "speed_km_per_s": 3.5, "lifetime_ps": 16, "percent_of_heat": 2.2}, {"branch": 3, "at": "q = (0, 1/3, 0)", "equivalent_wavevectors": 2, "frequency_cm-1": 23, "speed_km_per_s": 3.8, "lifetime_ps": 20, "percent_of_heat": 2.2}, {"branch": 3, "at": "q = (1/15, 0, 1/9)", "equivalent_wavevectors": 4, "frequency_cm-1": 27, "speed_km_per_s": 3.8, "lifetime_ps": 15, "percent_of_heat": 2.1}, {"branch": 2, "at": "q = (1/15, 1/3, 0)", "equivalent_wavevectors": 4, "frequency_cm-1": 16, "speed_km_per_s": 2.1, "lifetime_ps": 38, "percent_of_heat": 1.8}, {"branch": 1, "at": "q = (1/15, 1/3, 0)", "equivalent_wavevectors": 4, "frequency_cm-1": 16, "speed_km_per_s": 2.1, "lifetime_ps": 32, "percent_of_heat": 1.5}], "heat_capacity_weighted_anharmonic_linewidth_percent_of_frequency": 3.3, "cubic_forces_at_classical_thermal_displacements_percent_of_harmonic": 26, "four_phonon_percent_of_heat_carrying_phonons_scattering": 15, "tunnelling_percent_of_conductivity": 11}, "structure": {"cell": {"a": 4.768, "b": 18.712, "c": 7.408}, "sites": [["Ba", "4a", 0, 0.1978, 0], ["Ca", "4a", 0, 0.0208, 0.2875], ["Mg", "4a", 0, 0.4068, 0.117], ["Sb", "4a", 0, 0.1643, 0.5167], ["Sb", "4a", 0, 0.4425, 0.5036]], "relaxed_in": "r²SCAN+rVV10", "starting_structure": "a guess, made by putting other elements into another crystal's structure, and relaxing or resizing it with learned potentials"}, "ground_state": {"method": "r²SCAN+rVV10", "program": "dft", "energy_above_hull_meV_per_atom": 0, "magnetic_order": "none"}, "notes_on_the_results": {"notes": ["The conductivity would be 20% higher without four-phonon scattering, and 1% lower in the relaxation-time approximation.", "Our own correction for the longest sound waves, which phono3py's mesh samples poorly, gives 10% of the conductivity.", "The grains' walls are taken to scatter every phonon. The conductivity in grains includes 0.12 W/(m K) of tunnelling, which was calculated again with the walls' scattering added to the modes' widths. The values by axis within one grain include tunnelling.", "Tunnelling isn't calculated again for the mean values without four-phonon scattering and with one isotope of each element, but is held at 0.12 W/(m K).", "By the fitted force constants, the lowest optical mode at Γ is 58 cm⁻¹, moving the atoms mostly along c, with 65% of its kinetic energy on Ba and 27% on Sb (23% on Sb2); and the lowest mode of the waves that double the cell, at the zone-boundary point q = (1, 0, 0) ≡ (0, 1, 0), is 30 cm⁻¹, moving the atoms mostly along c, with 70% of its kinetic energy on Sb (42% on Sb2 and 28% on Sb1) and 13% on Ca. Under 40 cm⁻¹ the fit can be off by tens of cm⁻¹, and can hide a weak instability. A mode can be low because its atoms are heavy, so these shares needn't show which atom is held most loosely.", "A separate calculation of its harmonic spectrum, by frozen waves, found no imaginary mode at its own wavevectors."]}, "run_times": {"this_property": ["Drawing of randomly displaced supercells: 1 s on 4 vCPUs (Intel Xeon).", "r²SCAN+rVV10 single point, 146 runs: from 6 s (30 atoms, 8 k-points) to 25 s (50 atoms, 2×2×2 k-mesh) on 16 vCPUs (AMD EPYC), summing to 33 min.", "r²SCAN DFPT permittivity and Born charges with their ground state (10 atoms, 80 k-points, 270-point k-mesh for the density and further k-points of its own for the field's response): 1.8 min on 16 vCPUs (AMD EPYC).", "phono3py and FourPhonon, phonon Boltzmann transport with three-phonon scattering and randomly sampled four-phonon processes, after a fit of force constants to given forces (10 atoms, 810 three-phonon q-points): 3.8 min on 16 vCPUs (AMD EPYC).", "Together these used 10 vCPU-hours."]}}